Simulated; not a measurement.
{"formula": "K3Ta2BS11", "space_group": "Cc", "property": "Bader charges", "method": {"name": "r²SCAN+rVV10, with Bader's analysis of the density", "program": "our DFT code", "known_error": "In our tests on over 100 crystals, our DFT code's and VASP's mean charges of an element differed by 0.01 e in the median, and by about 0.3 e at most, in perchlorates, where our DFT code's match a calculation with all the electrons."}, "notes": ["Sites are numbered by element in the order of the structure's list, and are given only where an element's atoms differ by 0.05 e or more.", "A Bader charge is not an oxidation state: in a salt it's usually smaller, and in an alloy it also counts how the atoms share the space.", "Our own script averages the atoms' charges, and gives any maximum of the density on a bond between two like atoms of a non-metal or metalloid to those atoms.", "The values leave out spin–orbit coupling.", "The remaining notes are on the crystal's structure and ground state.", "The gap in r²SCAN+rVV10 is typically 20 to 30% too narrow, by our tests."], "values": {"mean_charges_e": {"K": 0.85, "Ta": 2.1, "B": 1.72, "S": -0.77}, "charges_of_unlike_sites_e": {"S1": -0.95, "S2": -0.51, "S3": -1.19, "S4": -0.95, "S5": -0.57, "S6": -0.53, "S7": -0.5, "S8": -0.49, "S9": -0.52, "S10": -1.13, "S11": -1.13}, "mean_basin_volumes_Å3": {"K": 21.5, "Ta": 12.0, "B": 4.7, "S": 28.7}}, "structure": {"cell": {"a": 14.075, "b": 12.497, "c": 9.463, "beta": 99.74}, "sites": [["K", "4a", 0, 0.0644, 0], ["K", "4a", 0.1233, 0.4097, 0.7427], ["K", "4a", 0.2636, 0.0804, 0.691], ["Ta", "4a", 0.1952, 0.2296, 0.2684], ["Ta", "4a", 0.3891, 0.2885, 0.0927], ["B", "4a", 0.479, 0.1757, 0.9058], ["S", "4a", 0.0395, 0.1637, 0.6842], ["S", "4a", 0.0938, 0.2976, 0.0534], ["S", "4a", 0.1018, 0.3617, 0.3966], ["S", "4a", 0.1294, 0.0808, 0.3343], ["S", "4a", 0.2057, 0.1981, 0.0147], ["S", "4a", 0.3026, 0.4094, 0.2326], ["S", "4a", 0.3013, 0.4529, 0.021], ["S", "4a", 0.3277, 0.2568, 0.4733], ["S", "4a", 0.3674, 0.167, 0.3082], ["S", "4a", 0.4085, 0.2905, 0.8345], ["S", "4a", 0.416, 0.0954, 0.0266]], "relaxed_in": "r²SCAN+rVV10", "starting_structure": "a guess, made by putting other elements into another crystal's structure, and relaxing or resizing it with learned potentials"}, "ground_state": {"method": "r²SCAN+rVV10", "program": "our DFT code", "energy_above_hull_meV_per_atom": 7, "magnetic_order": "none"}, "run_times": {"this_property": ["Our DFT code, r²SCAN+rVV10 single point with Bader charges (34 atoms, 48 k-points): 39 s on 16 vCPUs (Intel Xeon)."]}}